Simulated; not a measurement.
{"material": "amorphous As₃₉Te₆₁", "family": "chalcogenide glasses", "design": {"Ge": 0, "As": 39, "Sb": 0, "Si": 0, "Ga": 0, "chalcogens": {"Te": 100}}, "nominal_atomic_percent": {"As": 39, "Te": 61.0}, "method": "One small cell of this glass, which a learned potential quenched from the melt. r²SCAN-D3 in the DFT code relaxed the atoms without spin, in a cell whose volume the potential had set, and HSE06 was run on the result. A gap lies between a cell's highest filled and lowest empty levels at Γ. The gap without tail states leaves about four orbitals per hundred atoms out of each band. The formation energy is from the elements' crystals, with no correction. The quench is many orders of magnitude faster than any real melt's, and the glass has no hydrogen or pores, so a deposited film may be denser or lighter. This composition may crystallise or unmix when it is really melted. In tests r²SCAN-D3 lowered the potential's resting cells by 20 to 75 meV/atom, so the potential's structures are approximate.", "check_against_measurements": "None of these values has been checked against measurements.", "atoms_in_the_cell": {"As": 32, "Te": 50}, "shows_crystalline_order": false, "formation_energy_ev_per_atom": 0.109, "r2scan_gap_ev": 0.505, "r2scan_gap_without_tail_states_ev": 0.954, "hse06_gap_ev": 0.79, "hse06_gap_without_tail_states_ev": 1.256, "relaxation": {"converged": true, "steps": 20, "energy_change_ev": -3.885, "largest_force_left_ev_per_angstrom": 0.051}, "structure_from_the_learned_potential": {"cubic_cell_side_angstrom": 13.87, "positions_angstrom": {"As": [[13.048, 13.058, 13.442], [8.132, 2.237, 13.152], [10.338, 1.226, 12.593], [7.194, 0.332, 0.656], [11.499, 8.672, 3.034], [2.763, 6.78, 5.604], [1.927, 3.27, 4.695], [2.217, 4.108, 10.931], [4.898, 10.846, 6.105], [8.248, 6.621, 3.511], [1.894, 1.955, 2.56], [7.191, 9.43, 8.688], [13.504, 4.158, 4.336], [2.546, 5.8, 1.796], [2.718, 11.938, 6.556], [10.308, 13.685, 2.528], [11.264, 3.266, 11.338], [12.652, 2.962, 6.403], [9.538, 0.247, 10.441], [3.522, 5.057, 3.966], [2.956, 8.85, 4.18], [1.245, 10.288, 5.342], [12.396, 9.173, 13.238], [4.547, 0.991, 5.179], [9.381, 8.294, 1.741], [2.687, 0.492, 12.999], [3.426, 13.12, 10.943], [10.872, 1.972, 9.229], [9.519, 9.199, 6.304], [1.618, 12.393, 0.281], [6.079, 11.627, 8.17], [8.985, 3.144, 8.132]], "Te": [[1.297, 8.055, 2.299], [5.052, 4.203, 7.628], [1.416, 13.437, 3.657], [11.786, 6.004, 1.134], [3.765, 11.964, 2.113], [4.906, 10.475, 13.722], [6.747, 8.675, 4.324], [12.795, 11.25, 11.54], [2.275, 10.394, 12.57], [12.894, 5.203, 8.724], [6.118, 12.719, 4.571], [1.802, 5.076, 8.504], [11.873, 1.834, 1.624], [7.197, 1.466, 10.748], [4.737, 3.247, 13.638], [9.314, 10.505, 9.846], [0.042, 13.562, 9.43], [12.493, 12.457, 7.137], [5.461, 6.795, 6.515], [6.189, 8.863, 11.083], [9.246, 4.936, 11.497], [1.603, 1.464, 7.913], [12.457, 10.712, 1.575], [8.167, 1.339, 2.966], [1.102, 6.117, 12.38], [7.901, 10.41, 2.314], [7.963, 12.796, 6.766], [13.712, 6.545, 5.322], [9.818, 8.938, 12.907], [0.348, 1.319, 12.086], [10.097, 3.074, 5.734], [4.494, 1.712, 2.562], [10.018, 3.95, 1.958], [12.965, 7.28, 10.691], [11.1, 10.659, 4.787], [0.894, 8.893, 7.55], [11.175, 9.078, 8.413], [5.86, 12.744, 11.943], [4.014, 1.309, 9.312], [10.133, 6.774, 5.375], [9.368, 5.665, 8.82], [13.614, 4.103, 0.145], [6.428, 5.026, 1.179], [2.792, 10.509, 8.816], [6.397, 2.809, 5.625], [12.855, 0.491, 5.121], [4.708, 7.168, 1.057], [3.864, 7.714, 10.225], [4.654, 5.043, 11.273], [9.286, 12.616, 0.281]]}}, "structure_relaxed_by_dft": {"cubic_cell_side_angstrom": 13.87, "positions_angstrom": {"As": [[13.052, 13.09, 13.512], [8.207, 1.868, 12.635], [10.499, 0.92, 12.197], [7.083, 0.215, 0.275], [11.278, 8.9, 3.18], [2.633, 6.695, 5.591], [1.712, 3.35, 4.675], [2.631, 3.561, 10.785], [4.872, 10.906, 6.192], [7.712, 6.207, 4.672], [1.854, 2.224, 2.447], [7.054, 9.685, 8.678], [13.373, 4.424, 4.206], [2.976, 5.743, 1.705], [2.627, 11.894, 6.394], [10.173, 0.181, 2.533], [11.483, 3.063, 11.187], [12.314, 3.536, 6.289], [9.939, 0.116, 9.877], [3.471, 4.983, 4.041], [3.211, 8.718, 4.28], [1.304, 10.076, 5.224], [12.415, 9.019, 13.485], [4.284, 0.828, 5.163], [9.195, 8.405, 1.774], [2.743, 0.477, 13.223], [3.486, 13.157, 11.158], [11.035, 2.192, 8.898], [9.017, 9.443, 6.199], [1.554, 12.385, 0.37], [6.009, 11.942, 8.178], [9.05, 3.498, 8.264]], "Te": [[2.0, 8.159, 2.004], [5.443, 4.033, 7.879], [0.85, 13.706, 3.027], [12.129, 6.136, 1.512], [3.369, 12.037, 2.41], [4.709, 10.475, 0.033], [6.933, 8.775, 4.516], [12.956, 11.086, 11.739], [2.23, 10.397, 12.521], [13.036, 5.284, 8.908], [5.758, 12.607, 4.356], [1.941, 4.788, 8.529], [11.975, 2.05, 2.121], [7.397, 0.933, 10.284], [5.027, 2.881, 13.515], [9.15, 10.463, 10.042], [13.306, 13.382, 9.487], [12.117, 12.065, 7.223], [5.884, 6.537, 6.558], [5.952, 8.721, 10.85], [9.502, 4.758, 11.562], [0.937, 1.026, 7.65], [12.615, 10.617, 1.7], [8.119, 1.771, 2.477], [1.31, 6.26, 12.424], [7.784, 10.603, 2.108], [8.16, 12.722, 6.941], [0.007, 6.86, 5.038], [9.836, 8.864, 13.167], [0.429, 1.269, 12.26], [9.751, 3.459, 5.674], [4.451, 1.843, 2.683], [10.039, 4.182, 1.771], [13.338, 7.406, 10.727], [10.46, 10.947, 4.632], [0.842, 8.793, 7.513], [11.355, 9.697, 8.494], [5.995, 12.453, 11.979], [3.744, 1.39, 9.577], [10.028, 6.947, 5.736], [9.712, 5.956, 9.041], [13.645, 4.427, 13.767], [6.867, 4.744, 0.567], [2.585, 10.683, 8.738], [6.365, 1.99, 6.299], [12.963, 1.097, 5.585], [5.255, 6.92, 1.266], [3.797, 7.323, 9.71], [4.765, 5.041, 11.242], [9.241, 12.435, 0.345]]}}, "run_times": ["a learned potential's quench at 0.5 K/ps in LAMMPS, 4 melts to a run, 4 runs (400 atoms): 4,642 to 4,700 s each on 4 vCPUs (Intel Xeon).", "a learned potential's quench of 6 small cells in LAMMPS (82 atoms): 190 s on 4 vCPUs (Intel Xeon).", "r²SCAN-D3 relaxation, 6 runs (82 atoms): 187 to 365 s each on 16 vCPUs (AMD EPYC).", "r²SCAN-D3 single point, 6 runs (82 atoms): 10 to 35 s each on 16 vCPUs (AMD EPYC, Intel Xeon).", "HSE06 single point, 6 runs (82 atoms): 28 to 92 s each on 16 vCPUs (AMD EPYC, Intel Xeon)."]}